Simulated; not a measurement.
{"reaction": "Ir(acac) + SiH2Cl2 → Ir(SiH2Cl)(acac)Cl", "what": "Oxidative addition in the gas: the metal inserts into the Si–Cl bond of SiH2Cl2.", "abbreviations": {"acac": "acetylacetonate, C5H7O2"}, "about": "One reaction of two uncharged molecules in the gas. The first is a precursor for atomic layer or chemical vapour deposition, a fragment of one or the product of its earlier exchanges, and the other a co-reactant, etchant, by-product or radical that it may meet. Such reactions run where doses overlap, and are only analogues of those on a surface. The reaction was listed by rule, so the same pair may react faster in another way, and its molecules may never have been made. Each is taken as a monomer, though some, such as BH3 and many of Al's, dimerise. Formulas show which atoms are joined, and no multiple bonds.", "method": {"program": "PySCF 2.15.1, in Gaussian basis sets with density fitting. Elements beyond Kr have scalar-relativistic core potentials, and lighter ones no relativity.", "search": "The learned potential OrbMol-v2 searched each molecule's shapes, conformers and spins. It sought the path from random guesses with the bonds half made, and by drawing the free molecules together, and followed each saddle down on both sides. Isomers of one complex are taken to interconvert freely.", "structures": "The lowest few forms of each molecule and the lowest path's saddles were relaxed in ωB97X-D3(BJ), in def2-TZVP with def2-SVP on C and H. So were that path's intermediates, and the reactants' complex and the deepest one where the potential binds them by over 34 kJ/mol, in one whole spin. That functional also gave the harmonic vibrations (by finite differences), the dipoles, the Mayer bond orders and the Hirshfeld charges, whose free atoms are spherical, spin-restricted Hartree–Fock ones.", "energies": "Single points on those structures in def2-TZVPD, with no counterpoise correction. ωB97M-V is the main method, and each molecule has the spin that is lowest in it. Open shells are unrestricted, and so is a singlet saddle, pair's complex or molecule with a partly filled d shell, where ωB97X-D3(BJ) finds that lower. Those states were tested for stability only in that functional, from which the others start. The d⁰ molecules of Cr, Ru and Os were tested too, unless a doubt says otherwise, but are taken as open shells only where all four functionals prefer that by 8 kJ/mol or more, since exact exchange favours it. Other singlet molecules are restricted and untested. r²SCAN has no exact exchange, and usually puts barriers too low. Spin–orbit coupling is left out, but for the levels of free O, OH and halogen atoms, which are from separate first-order PBE0 runs in our DFT code.", "thermal_terms": "Ideal gases at 1 bar, of rigid rotors with unscaled harmonic vibrations, each in one conformer. The entropy of modes under about 100 cm⁻¹ is damped by Grimme's formula. All the methods share these terms.", "rates": "Transition-state theory from the free reactants over each saddle, with Eckart's tunnelling. That is in series with their meeting, as hard spheres 5 Å across, and with the products' parting, by detailed balance with such a meeting (or for a single product, with its falling apart at kT/h). They're forward rates, in the limit of high pressure, with any complex in a steady state. An error of 10 kJ/mol changes one eightfold at 300 °C. The shared entropies' error can be tenfold too, and isn't in the spread."}, "known_errors": ["Against measurements on small molecules, ωB97M-V missed three of our five marks. Its reaction enthalpies are off by 7 kJ/mol on average (8%) in 27 cases with no transition metal, which passed, and by 20 (24%) in 14 with one, which missed. Its 16 rates of abstraction are off threefold on average, which passed. Its 12 other rates are off twentyfold, and their changes between like cases by 106%, which missed. The worst are its only two of transition metals: Ti(NMe2)4 with NH3 is ten million times too slow, for no known reason, and Fe(CO)4 with H2, which changes spin, 20,000 times too fast. Its 20 activation energies are off by 7 kJ/mol (42%), which missed. In that order CCSD(T), which lacks that Ti case, is off by 6%, 16%, elevenfold, eightfold and 21%. Four more cases have no calculated rate. Nearly all the rates are of silanes and germanes, and none is of Mo, W, Ru, Rh or Ir, nor of an exchange between centres, a silylation, an addition to an oxo or a transfer of O.", "In 47 random cases with a rate, most of them small, a separate search from other random starts gave one over ten times higher in 1 (2%), by 300,000 times, and over ten times lower in 2.", "DFT refines only the potential's lowest saddle for a stage, unless that fails. "], "molecules": {"Ir(acac)": {"spin": "singlet", "charges_e": ["Ir +0.05"], "dipole_D": 2.35, "symmetry_number": 2}, "SiH2Cl2": {"spin": "singlet", "reacting_bonds": ["Si–Cl 2.04 Å, order 1.18"], "charges_e": ["Si +0.35"], "dipole_D": 1.23, "symmetry_number": 2}, "Ir(SiH2Cl)(acac)Cl": {"search": "This form is from a further search, which drew its ligands' loose donor atoms to the metal. It's 14 kJ/mol under the first search's in ωB97M-V, from which the path was sought.", "spin": "singlet", "reacting_bonds": ["Ir–Si 2.20 Å, order 1.20", "Ir–Cl 2.30 Å, order 0.82"], "charges_e": ["Ir +0.13"], "dipole_D": 6.45, "symmetry_number": 1}}, "the_parted_bond_in_the_product": "Si–Cl 3.12 Å, order 0.11", "reaction_enthalpy_at_298_K_kJ_mol": {"ωB97M-V": -255.8, "PW6B95-D3(BJ)": -254.8, "PBE0-D3(BJ)": -260.6, "r²SCAN-D4": -265.9, "range": "11.1 kJ/mol, 4% of their mean size", "signs": "agree"}, "of_which_zero_point_kJ_mol": 2.3, "reaction_entropy_at_298_K_J_mol_K": -171.5, "ωB97M-V_reaction_free_energy_at_1_bar_kJ_mol": {"100 °C": -191.1, "200 °C": -173.1, "300 °C": -155.3, "400 °C": -137.5}, "paths": [{"whole_spin": "singlet", "tries": 120, "path": "The lowest found. A lower one may exist.", "stages": [{"saddle_between": "the reactants' complex and the product, by descents on the potential, whose saddle is like this one", "imaginary_mode_cm-1": "35i", "enthalpy_over_the_free_reactants_at_298_K_kJ_mol": {"ωB97M-V": -92.7, "PW6B95-D3(BJ)": -92.0, "PBE0-D3(BJ)": -94.8, "r²SCAN-D4": -93.4, "range": "2.8 kJ/mol, 3% of their mean size", "signs": "agree"}, "of_which_zero_point_kJ_mol": 2.4, "entropy_at_298_K_J_mol_K": -175.6, "parting": ["Si–Cl 2.08 Å, order 1.01"], "forming": ["Ir–Si 3.30 Å, order 0.09", "Ir–Cl 2.36 Å, order 0.45"], "charge_on_the_first_reactants_atoms_e": -0.15, "structure_Å": "Ir 0.00 0.00 0.00; C -1.95 -2.68 2.57; H -1.89 -2.07 3.48; H -1.16 -3.45 2.64; H -2.93 -3.17 2.53; C -1.70 -1.81 1.37; O -0.57 -1.20 1.42; C -2.64 -1.74 0.34; H -3.54 -2.34 0.47; C -2.55 -0.98 -0.84; C -3.67 -1.02 -1.85; H -4.49 -1.68 -1.54; H -4.07 0.00 -2.00; H -3.27 -1.36 -2.82; O -1.58 -0.22 -1.16; Cl 0.74 -0.24 4.34; Si 0.97 1.20 2.92; H 1.91 2.21 3.45; H -0.33 1.77 2.55; Cl 1.95 0.38 1.28"}], "lowest_complexes_found": [{"what": "the reactants' complex", "enthalpy_over_the_free_reactants_at_298_K_kJ_mol": {"ωB97M-V": -90.9, "PW6B95-D3(BJ)": -90.2, "PBE0-D3(BJ)": -91.8, "r²SCAN-D4": -90.7, "range": "1.6 kJ/mol, 2% of their mean size", "signs": "agree"}, "entropy_at_298_K_J_mol_K": -160.9, "parting": ["Si–Cl 2.08 Å, order 1.01"], "forming": ["Ir–Si 3.44 Å, order 0.04", "Ir–Cl 2.36 Å, order 0.45"], "charge_on_the_first_reactants_atoms_e": -0.15}]}], "rates": {"°C": [100, 200, 300, 400], "log10_rate_constant_cm3_per_molecule_and_s": {"ωB97M-V": [-9.6, -9.5, -9.5, -9.5], "PW6B95-D3(BJ)": [-9.6, -9.5, -9.5, -9.5], "PBE0-D3(BJ)": [-9.6, -9.5, -9.5, -9.5], "r²SCAN-D4": [-9.6, -9.5, -9.5, -9.5], "range": [0.0, 0.0, 0.0, 0.0]}, "ωB97M-V_log10_chance_per_collision": [0.0, 0.0, 0.0, 0.0], "ωB97M-V_limited_at_300_°C_by": "the reactants' meeting, so this is only a ceiling, and the need to line up can make the real rate far lower", "ωB97M-V_tunnelling_factor_at_the_highest_saddle": [1.0, 1.0, 1.0, 1.0]}, "doubts": ["A single product has to lose its energy in collisions, so at a reactor's low pressure the rate can be far lower, or the product may fall apart in another way.", "Some of these results are doubtful; see the notes after them."], "notes_on_the_results": {"doubts": ["In ωB97X-D3(BJ) Ir(SiH2Cl)(acac)Cl has a singlet form at least 23 kJ/mol lower, in which one Si–H bond has parted, so it may not last.", "Its highest saddle lies below the free reactants in electronic energy, where transition-state theory overstates the rate. No barrier was sought on the way into the complex before it.", "In the product an atom bridges the metal and a Si (Si–Cl 2.14 Å, order 0.91), which its formula doesn't show."]}, "run_times": ["search over shapes, conformers and spins, with the learned potential OrbMol-v2, 3 runs (5 to 20 atoms): 13 to 73 s each on 4 vCPUs (AMD EPYC, Intel Xeon).", "ωB97X-D3(BJ) relaxations and vibrations, and single points in four functionals, in PySCF (15 atoms): 2,078 s on 8 vCPUs (AMD EPYC).", "ωB97X-D3(BJ) relaxations and vibrations, and single points in four functionals, in PySCF (5 atoms): 66 s on 4 vCPUs (AMD EPYC).", "ωB97X-D3(BJ) relaxations and vibrations, and single points in four functionals, in PySCF, 3 runs (20 atoms): 860 to 3,297 s each on 16 vCPUs (AMD EPYC, Intel Xeon).", "search for a reaction's path, with the learned potential OrbMol-v2 (20 atoms): 812 s on 16 vCPUs (AMD EPYC).", "ωB97X-D3(BJ) saddle search and vibrations, and single points in four functionals, in PySCF (20 atoms): 1,460 s on 16 vCPUs (Intel Xeon).", "ωB97X-D3(BJ) relaxation of a complex, its vibrations, and single points in four functionals, in PySCF (20 atoms): 2,062 s on 16 vCPUs (AMD EPYC).", "search for forms with a further donor on the metal, with the learned potential OrbMol-v2 (20 atoms): 67 s on 8 vCPUs (AMD EPYC)."]}